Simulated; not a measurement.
{"formula": "Ba2Pd(OH)6", "space_group": "P2_1/c", "property": "Bader charges", "method": {"name": "r²SCAN, with Bader's analysis of the density", "program": "our DFT code", "known_error": "In our tests on over 100 crystals, our DFT code's and VASP's mean charges of an element differed by 0.01 e in the median, and by about 0.3 e at most, in perchlorates, where our DFT code's match a calculation with all the electrons."}, "notes": ["Sites are numbered by element in the order of the structure's list, and are given only where an element's atoms differ by 0.05 e or more.", "A Bader charge is not an oxidation state: in a salt it's usually smaller, and in an alloy it also counts how the atoms share the space.", "Our own script averages the atoms' charges, and gives any maximum of the density on a bond between two like atoms of a non-metal or metalloid to those atoms.", "The remaining notes are on the crystal's structure and ground state.", "In our tests on compounds of Rh, Ir, Pd, Pt or Au with oxygen or a halogen, the gap in r²SCAN was typically 30 to 50% narrower than HSE06's, which may itself be too wide."], "values": {"mean_charges_e": {"Ba": 1.64, "Pd": 0.84, "O": -1.26, "H": 0.58}, "charges_of_unlike_sites_e": {"O1": -1.24, "O2": -1.23, "O3": -1.31, "H1": 0.6, "H2": 0.59, "H3": 0.54}, "mean_basin_volumes_Å3": {"Ba": 23.7, "Pd": 17.1, "O": 15.2, "H": 1.9}}, "structure": {"cell": {"a": 6.047, "b": 6.647, "c": 9.95, "beta": 123.28}, "sites": [["Ba", "4e", 0.2942, 0.072, 0.752], ["Pd", "2a", 0, 0, 0], ["O", "4e", 0.1369, 0.0359, 0.2362], ["O", "4e", 0.1763, 0.7263, 0.0384], ["O", "4e", 0.5082, 0.7381, 0.931], ["H", "4e", 0.2639, 0.5731, 0.7988], ["H", "4e", 0.2714, 0.7288, 0.9836], ["H", "4e", 0.3655, 0.1495, 0.4842]], "relaxed_in": "r²SCAN", "starting_structure": "a guess, made by putting other elements into another crystal's structure, and relaxing or resizing it with learned potentials"}, "ground_state": {"method": "r²SCAN", "program": "our DFT code", "energy_above_hull_meV_per_atom": 0, "magnetic_order": "none"}, "run_times": {"this_property": ["Our DFT code, r²SCAN single point with Bader charges (30 atoms, 120 k-points): 21 s on 16 vCPUs (Intel Xeon)."]}}